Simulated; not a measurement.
{"series": "The 180° wall on (11-20), the armchair inversion boundary, in AlN with about 8% of its Al replaced, in arrangement 1", "what_changes": "the guests", "about": "These values are gathered from the members' own records, and the series may have further members that aren't given here. A pair of members is compared in the methods that have both. The methods disagree on it if two put it in opposite orders, each by more than any stated margin, and it's otherwise too close to tell if one is within that margin. Signs are counted likewise. A percentage is null where the mean size is within the margin. Agreement between methods doesn't show that they're right.", "quantities": [{"quantity": "the wall's energy, in mJ/m²", "methods_and_checks": ["Plane-wave PAW DFT at 0 K in the DFT code. The structures are r²SCAN+rVV10's, and the other methods are single points on those, scaled to their own lattices. No directly measured wall energy was found to check these against."], "members": [{"member": "B", "r²SCAN+rVV10": 312.0, "r²SCAN": 298.0, "PBEsol": 305.0, "LDA": 321.0, "HSE06": 302.0}, {"member": "Ga", "r²SCAN+rVV10": 306.0, "r²SCAN": 291.0, "PBEsol": 300.0, "LDA": 316.0, "HSE06": 295.0}, {"member": "Gd", "r²SCAN+rVV10": 247.0, "r²SCAN": 233.0, "PBEsol": 241.0, "LDA": 255.0, "HSE06": 234.0}, {"member": "In", "r²SCAN+rVV10": 290.0, "r²SCAN": 275.0, "PBEsol": 286.0, "LDA": 302.0, "HSE06": 278.0}, {"member": "La", "r²SCAN+rVV10": 233.0, "r²SCAN": 219.0, "PBEsol": 226.0, "LDA": 239.0, "HSE06": 220.0}, {"member": "Lu", "r²SCAN+rVV10": 260.0, "r²SCAN": 247.0, "PBEsol": 255.0, "LDA": 269.0, "HSE06": 248.0}, {"member": "Mg and Hf in the ratio 1:1", "r²SCAN+rVV10": 274.0, "r²SCAN": 260.0, "PBEsol": 268.0, "LDA": 282.0, "HSE06": 263.0}, {"member": "Mg and Ti in the ratio 1:1", "r²SCAN+rVV10": 279.0, "r²SCAN": 265.0, "PBEsol": 273.0, "LDA": 287.0, "HSE06": 268.0}, {"member": "Mg and Zr in the ratio 1:1", "r²SCAN+rVV10": 270.0, "r²SCAN": 257.0, "PBEsol": 265.0, "LDA": 279.0, "HSE06": 259.0}, {"member": "Sc", "r²SCAN+rVV10": 268.0, "r²SCAN": 255.0, "PBEsol": 261.0, "LDA": 275.0, "HSE06": 257.0}, {"member": "Sc and B in the ratio 1:1", "r²SCAN+rVV10": 283.0, "r²SCAN": 270.0, "PBEsol": 277.0, "LDA": 292.0, "HSE06": 273.0}, {"member": "Sc and Y in the ratio 1:1", "r²SCAN+rVV10": 254.0, "r²SCAN": 240.0, "PBEsol": 248.0, "LDA": 261.0, "HSE06": 242.0}, {"member": "Y", "r²SCAN+rVV10": 246.0, "r²SCAN": 232.0, "PBEsol": 241.0, "LDA": 254.0, "HSE06": 234.0}, {"member": "Yb", "r²SCAN+rVV10": 257.0, "r²SCAN": 243.0, "PBEsol": 251.0, "LDA": 265.0, "HSE06": 245.0}], "agreement": {"margin": 10.0, "all methods": {"on_each_member's_sign": {"agree": 14, "disagree": 0}, "on_each_pair's_order": {"agree": 69, "disagree": 0, "too_close_to_tell": 22}}, "r²SCAN against r²SCAN+rVV10": {"on_each_member's_sign": {"agree": 14, "disagree": 0}, "on_each_pair's_order": {"agree": 71, "disagree": 0, "too_close_to_tell": 20}, "mean_difference": -13.9, "mean_absolute_difference_as_percent_of_the_mean_size": 5.1, "mean_absolute_difference_in_changes_between_members_as_percent_of_their_mean_size": 2.6}, "PBEsol against r²SCAN+rVV10": {"on_each_member's_sign": {"agree": 14, "disagree": 0}, "on_each_pair's_order": {"agree": 71, "disagree": 0, "too_close_to_tell": 20}, "mean_difference": -5.86, "mean_absolute_difference_as_percent_of_the_mean_size": 2.2, "mean_absolute_difference_in_changes_between_members_as_percent_of_their_mean_size": 3.5}, "LDA against r²SCAN+rVV10": {"on_each_member's_sign": {"agree": 14, "disagree": 0}, "on_each_pair's_order": {"agree": 72, "disagree": 0, "too_close_to_tell": 19}, "mean_difference": 8.43, "mean_absolute_difference_as_percent_of_the_mean_size": 3.1, "mean_absolute_difference_in_changes_between_members_as_percent_of_their_mean_size": 5.9}, "HSE06 against r²SCAN+rVV10": {"on_each_member's_sign": {"agree": 14, "disagree": 0}, "on_each_pair's_order": {"agree": 72, "disagree": 0, "too_close_to_tell": 19}, "mean_difference": -11.5, "mean_absolute_difference_as_percent_of_the_mean_size": 4.3, "mean_absolute_difference_in_changes_between_members_as_percent_of_their_mean_size": 4.0}}}, {"quantity": "the mean barrier to one step of the wall, in mJ/m²", "methods_and_checks": ["Plane-wave PAW DFT at 0 K in the DFT code. The structures are r²SCAN+rVV10's, and the other methods are single points on those, scaled to their own lattices. These barriers are for a periodic cell, and none has been checked against a measurement. In AlN eight defects' effects on one changed by 100% of their mean size, on average, in a cell of twice the area. The wall was held flat, so that all the rows of atoms in one plane reverse together. A wall that moves row by row meets lower barriers."], "members": [{"member": "B", "r²SCAN+rVV10": 273.0, "r²SCAN": 272.0, "PBEsol": 252.0, "LDA": 267.0, "HSE06": 270.0}, {"member": "Ga", "r²SCAN+rVV10": 316.0, "r²SCAN": 316.0, "PBEsol": 288.0, "LDA": 304.0, "HSE06": 312.0}, {"member": "Gd", "r²SCAN+rVV10": 277.0, "r²SCAN": 277.0, "PBEsol": 252.0, "LDA": 266.0, "HSE06": 273.0}, {"member": "In", "r²SCAN+rVV10": 315.0, "r²SCAN": 314.0, "PBEsol": 288.0, "LDA": 303.0, "HSE06": 311.0}, {"member": "La", "r²SCAN+rVV10": 276.0, "r²SCAN": 275.0, "PBEsol": 252.0, "LDA": 266.0, "HSE06": 272.0}, {"member": "Lu", "r²SCAN+rVV10": 279.0, "r²SCAN": 279.0, "PBEsol": 254.0, "LDA": 268.0, "HSE06": 275.0}, {"member": "Mg and Hf in the ratio 1:1", "r²SCAN+rVV10": 289.0, "r²SCAN": 290.0, "PBEsol": 264.0, "LDA": 277.0, "HSE06": 286.0}, {"member": "Mg and Ti in the ratio 1:1", "r²SCAN+rVV10": 288.0, "r²SCAN": 289.0, "PBEsol": 263.0, "LDA": 275.0, "HSE06": 286.0}, {"member": "Mg and Zr in the ratio 1:1", "r²SCAN+rVV10": 286.0, "r²SCAN": 287.0, "PBEsol": 261.0, "LDA": 274.0, "HSE06": 283.0}, {"member": "Sc", "r²SCAN+rVV10": 280.0, "r²SCAN": 281.0, "PBEsol": 255.0, "LDA": 268.0, "HSE06": 277.0}, {"member": "Sc and B in the ratio 1:1", "r²SCAN+rVV10": 276.0, "r²SCAN": 276.0, "PBEsol": 252.0, "LDA": 266.0, "HSE06": 272.0}, {"member": "Sc and Y in the ratio 1:1", "r²SCAN+rVV10": 280.0, "r²SCAN": 280.0, "PBEsol": 254.0, "LDA": 268.0, "HSE06": 276.0}, {"member": "Y", "r²SCAN+rVV10": 272.0, "r²SCAN": 273.0, "PBEsol": 248.0, "LDA": 262.0, "HSE06": 269.0}, {"member": "Yb", "r²SCAN+rVV10": 277.0, "r²SCAN": 277.0, "PBEsol": 252.0, "LDA": 266.0, "HSE06": 273.0}], "agreement": {"margin": 10.0, "all methods": {"on_each_member's_sign": {"agree": 14, "disagree": 0}, "on_each_pair's_order": {"agree": 31, "disagree": 0, "too_close_to_tell": 60}}, "r²SCAN against r²SCAN+rVV10": {"on_each_member's_sign": {"agree": 14, "disagree": 0}, "on_each_pair's_order": {"agree": 38, "disagree": 0, "too_close_to_tell": 53}, "mean_difference": 0.143, "mean_absolute_difference_as_percent_of_the_mean_size": 0.2, "mean_absolute_difference_in_changes_between_members_as_percent_of_their_mean_size": 6.0}, "PBEsol against r²SCAN+rVV10": {"on_each_member's_sign": {"agree": 14, "disagree": 0}, "on_each_pair's_order": {"agree": 37, "disagree": 0, "too_close_to_tell": 54}, "mean_difference": -24.9, "mean_absolute_difference_as_percent_of_the_mean_size": 8.8, "mean_absolute_difference_in_changes_between_members_as_percent_of_their_mean_size": 11.6}, "LDA against r²SCAN+rVV10": {"on_each_member's_sign": {"agree": 14, "disagree": 0}, "on_each_pair's_order": {"agree": 31, "disagree": 0, "too_close_to_tell": 60}, "mean_difference": -11.0, "mean_absolute_difference_as_percent_of_the_mean_size": 3.9, "mean_absolute_difference_in_changes_between_members_as_percent_of_their_mean_size": 11.9}, "HSE06 against r²SCAN+rVV10": {"on_each_member's_sign": {"agree": 14, "disagree": 0}, "on_each_pair's_order": {"agree": 38, "disagree": 0, "too_close_to_tell": 53}, "mean_difference": -3.5, "mean_absolute_difference_as_percent_of_the_mean_size": 1.2, "mean_absolute_difference_in_changes_between_members_as_percent_of_their_mean_size": 4.7}}}]}